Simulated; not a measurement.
{"series": "Pairs of a vacancy of Ga with a defect on a site of Ga in wurtzite GaN, at the charge -2", "what_changes": "the partner", "about": "These values are gathered from the members' own records, and the series may have further members that aren't given here. A pair of members is compared in the methods that have both. The methods disagree on it if two put it in opposite orders, each by more than any stated margin, and it's otherwise too close to tell if one is within that margin. Signs are counted likewise. A percentage is null where the mean size is within the margin. Agreement between methods doesn't show that they're right.", "quantities": [{"quantity": "the relaxation volume with the Fermi level tied to the valence band's edge, in Å³", "methods_and_checks": ["Plane-wave PAW DFT, from supercells' stresses, with each method on its own lattice. Against measurements, and as a share of their mean size, HSE06 missed the volumes of 12 dopants in Si, Ge, GaAs and diamond by 20% on average, the pressure shifts of 16 levels in Si, Ge, GaAs and InP by 19%, and the traceless dipoles of 6 defects in Si and diamond by 26%, with every clear sign right. Most of those levels' shifts are largely the band's own. No other host was checked, and so no oxide or nitride."], "members": [{"member": "B on a site of Ga", "HSE06": -9.1, "DD-r²SCAN": -9.1, "r²SCAN": -10.0}, {"member": "Be on a site of Ga", "HSE06": -2.9, "DD-r²SCAN": -3.0, "r²SCAN": -4.2}, {"member": "Ge on a site of Ga", "HSE06": 2.3, "DD-r²SCAN": 2.0, "r²SCAN": 1.5}, {"member": "Sc on a site of Ga", "HSE06": 9.0, "DD-r²SCAN": 8.6, "r²SCAN": 7.9}, {"member": "Si on a site of Ga", "HSE06": -2.0, "DD-r²SCAN": -2.2, "r²SCAN": -2.8}, {"member": "Sn on a site of Ga", "HSE06": 9.1, "DD-r²SCAN": 8.7, "r²SCAN": 8.4}], "agreement": {"margin": 0.7, "all methods": {"on_each_member's_sign": {"agree": 6, "disagree": 0}, "on_each_pair's_order": {"agree": 14, "disagree": 0, "too_close_to_tell": 1}}, "DD-r²SCAN against HSE06": {"on_each_member's_sign": {"agree": 6, "disagree": 0}, "on_each_pair's_order": {"agree": 14, "disagree": 0, "too_close_to_tell": 1}, "mean_difference": -0.233, "mean_absolute_difference_as_percent_of_the_mean_size": 4.1, "mean_absolute_difference_in_changes_between_members_as_percent_of_their_mean_size": 2.3}, "r²SCAN against HSE06": {"on_each_member's_sign": {"agree": 6, "disagree": 0}, "on_each_pair's_order": {"agree": 14, "disagree": 0, "too_close_to_tell": 1}, "mean_difference": -0.933, "mean_absolute_difference_as_percent_of_the_mean_size": 16.3, "mean_absolute_difference_in_changes_between_members_as_percent_of_their_mean_size": 3.1}}}]}